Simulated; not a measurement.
{"formula": "Sr3Gd4O9", "space_group": "R3", "property": "magnetic ordering temperature, exchange couplings and magnons", "method": {"name": "r²SCAN fit to collinear orders' energies, with a classical Monte Carlo", "program": "The DFT code and UppASD 6.0.2", "known_error": "Our tests had too few crystals with such spins to give its error."}, "notes": ["These values belong to the calculated collinear order, which may well not be the real one, and another order would have others.", "The couplings are from the energies of collinear orders, with the relaxed crystal held. 12 runs were made, in cells of up to 32 atoms. The k-meshes have 16 to 32 points.", "The model leaves out anisotropy, which can hold a collinear order against a small gain.", "The Curie–Weiss temperature is much rougher than an ordering temperature, and can have the wrong sign where couplings compete.", "A coupling's neighbours are the number of such pairs that an atom of its first site has, on average.", "With the same couplings, quantum spins S would have mean-field and Curie–Weiss temperatures (S + 1)/S times as large as these classical ones.", "The model leaves out the spins' dipolar energy, which matters where they order at a few kelvin.", "An element's sites are numbered as they come in the structure.", "The remaining notes are on the crystal's structure and ground state.", "The gap in r²SCAN is typically 20 to 30% too narrow, by our tests.", "r²SCAN can choose the wrong magnetic order, or give one to a crystal that really has none."], "caution": "Some of these results are doubtful; see the notes after them.", "structure": {"cell": {"a": 6.008, "c": 25.688}, "sites": [["Sr", "3a", 0, 0, 0], ["Sr", "3a", 0, 0, 0.177], ["Sr", "3a", 0, 0, 0.5693], ["Gd", "3a", 0, 0, 0.3076], ["Gd", "3a", 0, 0, 0.4333], ["Gd", "3a", 0, 0, 0.7433], ["Gd", "3a", 0, 0, 0.8717], ["O", "9b", 0.02, 0.6239, 0.0361], ["O", "9b", 0.0667, 0.337, 0.9226], ["O", "9b", 0.0712, 0.732, 0.4826]], "relaxed_in": "r²SCAN", "starting_structure": "a guess, made by putting other elements into a known structure and scaling its cell"}, "values": {"curie_temperature_K": null, "mean_field_temperature_K": null, "curie_weiss_temperature_K": -4.7, "model_keeps_the_order": false, "magnon_bandwidth_meV": null, "mean_spins_with_what_they_induce_μB": {"Gd1": 7.0, "Gd2": 7.0, "Gd3": 7.0, "Gd4": 7.0}, "chief_couplings": [{"pair": "Gd1–Gd2", "distance_Å": 3.23, "neighbours": 1, "spins": "parallel", "J_meV": -0.42}, {"pair": "Gd3–Gd4", "distance_Å": 3.3, "neighbours": 1, "spins": "parallel", "J_meV": -0.24}, {"pair": "Gd2–Gd3", "distance_Å": 3.52, "neighbours": 3, "spins": "opposed", "J_meV": -0.13}, {"pair": "Gd1–Gd3", "distance_Å": 4.35, "neighbours": 3, "spins": "opposed", "J_meV": -0.13}, {"pair": "Gd1–Gd4", "distance_Å": 4.36, "neighbours": 3, "spins": "opposed", "J_meV": -0.17}, {"pair": "Gd2–Gd4", "distance_Å": 4.39, "neighbours": 3, "spins": "opposed", "J_meV": -0.13}, {"pair": "Gd1–Gd1", "distance_Å": 6.01, "neighbours": 6, "spins": "parallel", "J_meV": -0.03}]}, "ground_state": {"method": "r²SCAN", "program": "dft", "energy_above_hull_meV_per_atom": 75, "magnetic_order": "ferrimagnetic", "kind_of_order_is_decided_in_this_method": false}, "notes_on_the_results": {"notes": ["They are fitted to E = −Σ J e·e over pairs of unit vectors, so a positive J favours parallel spins. There are 7 couplings, out to 6.0 Å, which take in those of longer bonds. The fit misses the energies by 0.00 meV per spin, where those energies span 0.83 meV per spin.", "All of one atom's couplings add up to: Gd1 +0.30, Gd2 +0.35, Gd3 +0.53, Gd4 +0.66 meV. In such a sum each counts as positive where it favours this order. In the model, parallel spins lie 0.83 meV per spin above this order, with the structure held.", "Cooled in UppASD, the model ends in a spiral or canted state, 0.14 meV per spin below this order. That gain is 37.2% of the cooled state's energy. In that state the Gd1–Gd2 pairs at 3.23 Å that are parallel in this order have a mean cosine of −0.90, and the Gd2–Gd3 pairs at 3.52 Å that are opposed in this order have a mean cosine of +0.57.", "In a classical Monte Carlo (UppASD) the cooled state orders at 1.9 K, against 3.3 K in mean field. Since that state isn't the collinear order that was calculated, neither of its temperatures is given as a value.", "The remaining notes are on the crystal's structure and ground state.", "The magnetic order is undecided, since the lowest states are too close to rank with confidence. Its opposed Gd moments are equal, as in an antiferromagnet, and it counts as ferrimagnetic only because no symmetry relates their sites."]}, "run_times": {"this_property": ["r²SCAN single point, 8 runs (16 atoms, 32 k-points, spin-polarised): 28 to 57 s each on 4 vCPUs (AMD EPYC), summing to 5.6 min.", "r²SCAN single point, 4 runs (32 atoms, 16 k-points, spin-polarised): 54 to 71 s each on 16 vCPUs (AMD EPYC), summing to 4.2 min.", "UppASD, classical Heisenberg Monte Carlo temperature scan with the model's ground state (4 spins and 17 couplings per cell, supercells of some thousands of spins): 25 s on 16 vCPUs (AMD EPYC).", "Together these used 96 vCPU-minutes."]}}